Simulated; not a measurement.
{"formula": "Rb3GdAs2S8", "space_group": "C2/c", "property": "magnetic ground state among collinear orders", "method": {"name": "r²SCAN+rVV10", "program": "dft", "known_error": "On compounds whose moments are Gd's in our tests, it told rightly whether a magnet has a net moment or is an antiferromagnet in 74 of 88, and gave a net moment to 14 of the 68 antiferromagnets. Its competing phases and elements may have used any of our builds. Put on one zero, their energies agreed within 0.13 meV per atom in nine of ten, but about one magnetic run in fifty ended in another state."}, "notes": ["The moments are spins alone, and a site's is that within a sphere whose radius is about 0.4 of its atom's shortest bond.", "The gap in r²SCAN+rVV10 is typically 20 to 30% too narrow, by our tests."], "caution": "Some of these results are doubtful; see the notes after them.", "structure": {"cell": {"a": 10.557, "b": 18.565, "c": 9.233, "beta": 117.99}, "sites": [["Rb", "4a", 0, 0, 0], ["Rb", "4e", 0, 0.2296, 0.25], ["Rb", "4e", 0, 0.4891, 0.25], ["Gd", "4e", 0, 0.7438, 0.25], ["As", "8f", 0.2171, 0.3774, 0.0975], ["S", "8f", 0.0123, 0.3539, 0.5269], ["S", "8f", 0.1831, 0.1762, 0.6644], ["S", "8f", 0.2005, 0.1717, 0.0558], ["S", "8f", 0.2511, 0.4906, 0.1246]], "relaxed_in": "r²SCAN+rVV10", "starting_structure": "a guess, made by putting other elements into another crystal's structure, and relaxing or resizing it with learned potentials"}, "values": {"magnetic_order": "ferromagnetic", "kind_of_order_is_decided_in_this_method": false, "net_moment_μB_per_formula_unit": 7.0, "magnetisation_T": 0.2, "site_moments_μB": {"Gd": 6.99}, "list_of_orders": [{"order": "spins opposed in none of the Gd–Gd pairs at 5.13 Å, all at 8.49 Å and half at 10.16 Å", "energy_meV_per_magnetic_atom": 0.0}, {"order": "spins opposed in none of the Gd–Gd pairs at 5.13 Å, none at 8.49 Å and all at 10.16 Å", "energy_meV_per_magnetic_atom": 0.0}, {"order": "parallel spins", "energy_meV_per_magnetic_atom": 0}, {"order": "spins opposed in half of the Gd–Gd pairs at 5.13 Å, half at 8.49 Å and half at 10.16 Å", "energy_meV_per_magnetic_atom": 0.2}, {"order": "spins opposed in all of the Gd–Gd pairs at 5.13 Å, all at 8.49 Å and all at 10.16 Å", "energy_meV_per_magnetic_atom": 0.4}]}, "ground_state": {"method": "r²SCAN+rVV10", "program": "dft", "energy_above_hull_meV_per_atom": 0}, "notes_on_the_results": {"notes": ["By their coarse meshes of k-points, the list's energies can be several meV off.", "The lowest orders that were compared lie within 1 meV per magnetic atom of each other, so in this method the crystal would order only below about 10 K, if at all, unless other pairs of spins couple more strongly.", "The magnetic order is undecided, since the lowest states are too close to rank with confidence. One of them has opposed spins and no net moment, and the values are for another.", "This is the lowest state found from nine collinear starts. The list's distances and energies, per Gd, are from rougher runs with fewer k-points, on the structure relaxed from parallel spins. With the full k-points, and relaxed only where that promised a gain, the best other state lies within 0.1 meV per Gd of it. The list leaves out further states, from +0.2 up."]}}